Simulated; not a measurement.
{"property": "ideal tensile strength", "host": "Cu3Sn", "host_structure": "D0a", "load": "tension along [0 0 1]", "series": ["Ideal strengths of D0a Cu3Sn", "The ideal strength of D0a crystals in tension along [0 0 1]"], "definition": "The crystal is stretched along [0 0 1], which is z, with its atoms and the other five stresses relaxed. The x axis is along [1 0 0]. The ideal strength is the first peak of the true stress against the engineering strain, along a path that keeps the cell's periodicity and the symmetry that the load leaves. It is an upper bound for a crystal with no defects, and real ones usually fail far below it.", "method": "r²SCAN, PBEsol and RPBE each relaxed the crystal and followed its own path, in VASP 6.6.1 (a patched build), in a cell of 8 atoms with 864 k-points and Methfessel–Paxton smearing of 0.2 eV. All values are from plane waves to 600 eV and the PAW datasets Cu_GW and Sn_d_GW. Stresses were corrected for the basis's Pulay stress. An optimiser of ours relaxed whatever the load's symmetry leaves free, until what was left should change the stress by about 1% or 0.02 GPa, though a point, even the peak, can be some 6% high where the crystal is about to give way. The highest point was then nudged, within that symmetry, and relaxed again more tightly. A fall of under 2% or 0.12 GPa isn't counted as a peak. The peak is the highest calculated point, so its strain can be off by half a step, and its stress can be about 2% low. The runs had no spin. r²SCAN's path was tested near its highest stress, and further back if it was unstable there. The test took the phonons by finite displacements (Phonopy), at the 4 wavevectors of a supercell of 32 atoms with 108 k-points, and long waves in every direction from the elastic constants under that stress. It misses instabilities at other wavevectors, and any that has healed by that strain. Wavevectors are in the conventional cell's reciprocal vectors. There is no spin–orbit coupling, zero-point motion or temperature.", "known_errors": "On the cases calculated so far, the main method missed its check against published measurements, most of them taken from abstracts or at second hand: the limit in tension should be at least the strength of the best whiskers, nanowires and sheets, and was 2.4 times that at the median of 31 axes. But it was over 10% below in 5, mostly fcc metals along [1 1 0], whose measurements are themselves doubtful. Over all, the order was right in 84% of the pairs whose measurements differ by over 30%. In a sample of cases, a finer k-mesh with less smearing moved most peaks by under 1%, but several metals' by up to 7%. Where a curve pauses, the mesh can also decide whether that pause counts as the first peak, and so change the value severalfold. Single points in a second code, our DFT code, on the same structures gave most peak stresses within 2%, and all over 1 GPa within 6%. A metal's first slope is less certain than its peak. ", "peak_stress_GPa": {"r2SCAN": 7.19, "PBEsol": 6.76, "RPBE": 4.78}, "agreement": "The methods span 2.41 GPa, or 39% of their mean size.", "strain_at_the_peak_percent": {"r2SCAN": 16.2, "PBEsol": 15.0, "RPBE": 15.0}, "how_the_path_ends": {"r2SCAN, PBEsol and RPBE": "The stress passes through a smooth peak."}, "earlier_instability": "In r²SCAN no tested phonon or long wave is clearly unstable at a strain of 15.0%, where the stress is 98% of its highest.", "peak_stress_over_modulus_under_this_load_r2SCAN": 0.08, "unstrained_crystal": {"space_group": "Pmmn (59)", "conventional_cell_to_which_the_indices_refer": {"r2SCAN": {"a_ang": 5.471, "b_ang": 4.285, "c_ang": 4.781}, "PBEsol": {"a_ang": 5.437, "b_ang": 4.263, "c_ang": 4.765}, "RPBE": {"a_ang": 5.606, "b_ang": 4.384, "c_ang": 4.918}}, "modulus_under_this_load_from_the_elastic_constants_r2SCAN_GPa": 90, "the_same_from_a_parabola_through_the_path's_first_three_points_r2SCAN_GPa": 80, "structure_r2SCAN": {"cell_ang": [[0.0, 4.285, 0.0], [5.471, 0.0, 0.0], [0.0, 0.0, -4.781]], "atoms_ang": ["Cu 0.000 2.142 -3.351", "Cu 2.735 0.000 -1.430", "Cu 1.351 0.000 -4.040", "Cu 4.120 0.000 -4.040", "Cu 1.385 2.142 -0.742", "Cu 4.086 2.142 -0.742", "Sn 0.000 0.000 -1.635", "Sn 2.735 2.142 -3.146"]}}, "path_r2SCAN": {"columns": ["strain_percent", "stress_GPa", "energy_meV_per_atom", "volume_change_percent", "strain_along_x_percent", "strain_along_y_percent", "the_Cu–Cu_bond_that_stretches_most_ang"], "rows": ["0.0 | 0.01 | 0.0 | 0.0 | 0.0 | 0.0 | 2.954", "1.0 | 0.79 | 0.3 | 0.3 | -0.3 | -0.4 | 2.996", "2.5 | 1.88 | 2.0 | 0.8 | -0.7 | -1.0 | 3.055", "5.0 | 3.52 | 7.6 | 1.7 | -1.3 | -1.9 | 3.154", "7.5 | 4.96 | 16.5 | 2.7 | -1.8 | -2.7 | 3.251", "10.0 | 5.88 | 27.8 | 3.7 | -2.4 | -3.4 | 3.349", "12.5 | 6.38 | 40.3 | 4.5 | -3.0 | -4.2 | 3.446", "15.0 | 7.02 | 53.7 | 5.4 | -3.6 | -4.9 | 3.54", "16.2 | 7.19 | 60.8 | 5.9 | -4.0 | -5.1 | 3.589", "17.5 | 7.05 | 67.9 | 6.3 | -4.5 | -5.3 | 3.638"]}, "tests_of_stability_r2SCAN": {"columns": ["strain_percent", "lowest_phonon", "stiffness_of_the_softest_long_wave_GPa"], "rows": ["15.0 | 1.20 THz at q = (0, 0.5, 0.5) | 14.5"]}, "path_PBEsol_strain_percent_and_stress_GPa": "0.0 -0.04; 1.0 0.79; 2.5 1.76; 5.0 3.44; 7.5 4.91; 10.0 5.73; 12.5 6.22; 15.0 6.76; 17.5 6.51", "path_RPBE_strain_percent_and_stress_GPa": "0.0 -0.03; 1.0 0.53; 2.5 1.28; 5.0 2.49; 7.5 3.64; 10.0 4.12; 10.6 4.21; 11.2 4.29; 11.9 4.34; 12.5 4.46; 15.0 4.78; 17.5 4.64", "at_the_highest_stress_r2SCAN": {"space_group": "Pmmn (59)", "stresses_xx_yy_zz_yz_xz_xy_GPa_tension_positive": [-0.01, -0.01, 7.19, 0.0, 0.0, 0.0], "bonds_in_the_cell_with_their_lengths_unstrained_and_here_ang": ["4 Cu–Cu: 2.95 to 3.59", "4 Cu–Sn: 2.73 to 3.15", "4 Cu–Sn: 2.76 to 3.00", "4 Cu–Sn: 2.74 to 2.88", "8 Cu–Sn: 2.70 to 2.74", "4 Cu–Cu: 2.58 to 2.57", "4 Cu–Sn: 2.74 to 2.70", "4 Cu–Cu: 2.61 to 2.57", "2 Cu–Cu: 2.70 to 2.63", "8 Cu–Cu: 2.62 to 2.51", "2 Cu–Cu: 2.77 to 2.62"], "structure": {"cell_ang": [[0.0, 4.066, 0.0], [5.252, 0.0, 0.0], [0.0, 0.0, -5.558]], "atoms_ang": ["Cu 0.000 2.033 -4.125", "Cu 2.626 0.000 -1.433", "Cu 1.317 0.000 -4.775", "Cu 3.935 0.000 -4.775", "Cu 1.309 2.033 -0.783", "Cu 3.943 2.033 -0.783", "Sn 0.000 0.000 -2.080", "Sn 2.626 2.033 -3.478"]}}, "run_times": ["r²SCAN relaxation of the crystal, in VASP (8 atoms): 1,254 s on 32 vCPUs (AMD EPYC).", "r²SCAN relaxations along the path, in VASP, 3 runs (8 atoms): 1,275 to 1,523 s each on 32 vCPUs (AMD EPYC).", "r²SCAN phonons and stiffness of the unstrained crystal, in VASP (32 atoms): 18,027 s on 32 vCPUs (AMD EPYC).", "r²SCAN phonons and stiffness of the strained crystal, in VASP (32 atoms): 21,828 s on 32 vCPUs (AMD EPYC).", "PBEsol relaxation of the crystal, in VASP (8 atoms): 217 s on 32 vCPUs (AMD EPYC).", "PBEsol relaxations along the path, in VASP (8 atoms): 1,386 s on 32 vCPUs (Intel Xeon).", "RPBE relaxation of the crystal, in VASP (8 atoms): 342 s on 32 vCPUs (AMD EPYC).", "RPBE relaxations along the path, in VASP, 2 runs (8 atoms): 946 to 1,259 s each on 32 vCPUs (AMD EPYC)."]}